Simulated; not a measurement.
{"formula": "InSnTe3", "space_group": "P-31m", "property": "band gap", "method": {"name": "HSE06, without phonons or spin–orbit coupling, but for the values that name the coupling", "program": "dft", "known_error": "In our tests on 27 semiconductors to which it gave under 1 eV, HSE06 missed the measured gap by 0.2 eV on average."}, "notes": ["HSE06's band edges were sought on its k-mesh, at points where the ground state's bands lie at or near their edges, and where its own levels pointed to a narrower gap. So a place that symmetry doesn't fix is usually taken from those bands, and is only rough.", "The change that spin–orbit coupling makes to the gap is from HSE06 made self-consistent with it.", "In our tests on 16 gaps under 4 eV, HSE06 with the coupling was 0.2 eV narrower than measured on average, and it can be 1 eV narrower in an ionic crystal.", "Coordinates of k are in the reciprocal axes of the conventional cell."], "values": {"band_gap_eV": 0.68, "gap_type": "indirect", "valence_top_at": "near k = (0.27, 0.27, 0.07)", "conduction_bottom_at": "Γ", "least_direct_gap_eV": 0.98, "least_direct_gap_at": "Γ", "band_gap_with_spin_orbit_eV": 0.61, "least_direct_gap_with_spin_orbit_eV": 0.74}, "structure": {"cell": {"a": 7.329, "c": 7.404}, "sites": [["In", "2c", "1/3", "2/3", 0], ["Sn", "2e", 0, 0, 0.185], ["Te", "6k", 0.3675, 0, 0.2613]], "relaxed_in": "r²SCAN+rVV10", "starting_structure": "a guess, made by putting other elements into another crystal's structure, and relaxing or resizing it with learned potentials"}, "ground_state": {"method": "r²SCAN+rVV10", "program": "dft", "energy_above_hull_meV_per_atom": 65, "band_gap_eV": 0.44, "band_gap_with_spin_orbit_eV": 0.38, "magnetic_order": "none"}, "run_times": {"this_property": ["HSE06 single point with band energies, 2 runs (10 atoms): 21 s (12 k-points, bands at 2 k-points) and 80 s (4×4×4 k-mesh, bands at 4 k-points) on 16 vCPUs (Intel Xeon).", "HSE06+SOC single point with band energies (10 atoms, 12 k-points, bands at 2 k-points): 2.8 min on 16 vCPUs (Intel Xeon).", "Together these used 71 vCPU-minutes."]}}